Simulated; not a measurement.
{"material": "Pmn2₁ Ag₃PS₄(010) on Cmcm La₃TaO₇(110)", "family": "junctions of semiconductors and insulators", "design": {"substrate": "La3TaO7", "film": "Ag3PS4", "fit": 1}, "method": "One abrupt interface between two stoichiometric slabs in vacuum, at 0 K, with the film strained to the substrate. Indices are on the axes of each space group's standard setting. Each crystal was relaxed beforehand in r²SCAN+rVV10 in VASP. The learned potential PET-MAD ranked its faces and endings, and with D3 chose the arrangement, and but for magnetic metals and some other magnets set the film's thinning and inner displacements and each slab's far face, which DFT holds as they are. r²SCAN+rVV10 in our DFT code (PAW, 480 eV, dipole correction) relaxed up to 6 Å on each side of the interface, and the same atoms of each slab alone, for up to three pairs of endings. The values are those of the pair with the highest work of separation less the cost of its two cuts, which is the potential's less what the bare slabs gain in DFT. Band edges are those of the unstrained bulk crystals in HSE06, plus any spin–orbit shift from r²SCAN in VASP, lined up by the atoms' potentials in each slab's middle, and followed to the interface along any field there.", "check_against_measurements": {"summary": "The valence offsets were compared with published measurements on 103 pairs, whatever face was measured, and the conduction offsets on 40, many of them derived from measured gaps. They were 0.91 and 0.93 eV off (root mean square). Half of the valence offsets were within 0.38 eV, but 19 missed by over 1 eV, and the worst by 3.9 eV. Sorted afterwards, those with a face that is said to be made neutral by a partly filled plane, or with a warning of a field, did no better than predicting no change, and those with a gap of over 6 eV were about 1.2 eV off. The work and the dipole are unchecked. About a fifth of the library was added after this comparison: most of its magnets, ordered alloys and semimetals, every crystal of over 24 atoms, and those with Pr, Nd or a noble gas.", "properties": {"valence offset": {"bar": "missed, with a mean error in a change of 0.92 eV, against a bar of 0.35 and 1.76 for predicting no change", "least_change_taken_as_resolved": "0.95 eV"}, "conduction offset": {"bar": "missed, with a mean error in a change of 0.70 eV, against a bar of 0.35 and 1.42 for predicting no change", "least_change_taken_as_resolved": "0.95 eV"}}}, "warnings": ["Nothing tests how far the two crystals would react in time, or whether this interface could be grown. Other faces, endings or oxygen contents can give very different values."], "caution": "Some of these results are doubtful; see the notes after them.", "substrate": {"formula": "La3TaO7", "space_group": "Cmcm", "lattice_lengths_A": [11.17, 7.529, 7.749], "face": "(110)", "cells_in_the_ending": 1, "outer_planes_before_relaxing": "La, LaO at 0.6 Å, O₃ at 1.1 Å, LaO₃ at 2.8 Å (the cut goes through a plane of La₂, and leaves it partly filled, with La)", "on_the_relaxed_bare_face": "each element's outermost atom lies at a depth of 0.0 Å for La, 0.3 Å for O and 2.8 Å for Ta", "hse06_gap_eV": 4.93, "r2scan_rvv10_gap_without_spin_orbit_coupling_eV": 3.94, "spin_orbit_coupling_included": true, "bare_ionisation_energy_eV": 4.7, "bare_electron_affinity_eV": -0.23}, "film": {"formula": "Ag3PS4", "space_group": "Pmn2_1", "lattice_lengths_A": [7.557, 6.855, 6.489], "face": "(010)", "cells_in_the_ending": 1, "outer_planes_before_relaxing": "S₂, Ag₂ at 0.3 Å, PS at 1.0 Å, Ag at 1.4 Å", "on_the_relaxed_bare_face": "each element's outermost atom lies at a depth of 0.0 Å for S, 0.9 Å for Ag and 1.0 Å for P", "note": "The lattice lengths are the unstrained crystal's, and the bare levels the strained film's.", "hse06_gap_eV": 2.3, "r2scan_rvv10_gap_without_spin_orbit_coupling_eV": 1.55, "spin_orbit_coupling_included": true, "bare_ionisation_energy_eV": 6.12, "bare_electron_affinity_eV": 3.83}, "fit": "1 cell of Ag₃PS₄(010) on 1 of La₃TaO₇(110), with [001] along [1-10], in 52.2 Å² and 130 atoms; the film is strained by +3.8% and +2.5% in the plane and −3.7% along its normal", "values": {"valence_offset_eV": 0.59, "conduction_offset_eV": -2.04, "work_of_separation_J_per_m2": 0.87, "shortest_distance_across_A": 2.11, "interface_dipole_eV": 2.01, "alignment": "straddling (type I), with the lower conduction edge in Ag₃PS₄ and the higher valence edge in Ag₃PS₄"}, "standard_errors": {}, "definitions": {"valence_offset_eV": "The film's valence edge less the substrate's.", "conduction_offset_eV": "The film's conduction edge less the substrate's.", "work_of_separation_J_per_m2": "The energy to part the interface into two relaxed slabs, with the film still strained.", "shortest_distance_across_A": "The shortest distance between an atom of the substrate and one of the film.", "interface_dipole_eV": "How far joining raises the film's levels against the substrate's, from where a common vacuum level puts them."}, "search": ["the learned potential PET-MAD, with D3's dispersion, relaxed 48 placings of 3 pairs of endings, and has a work of separation of 0.95 J/m² for this one", "La₃TaO₇ ends, before relaxing and in one cell of its face, in La, LaO at 0.6 Å, O₃ at 1.1 Å, LaO₃ at 2.8 Å (the cut goes through a plane of La₂, and leaves it partly filled, with La)", "Ag₃PS₄ ends, before relaxing and in one cell of its face, in S₂, Ag₂ at 0.3 Å, PS at 1.0 Å, Ag at 1.4 Å"], "other_endings": ["in the same DFT with La₃TaO₇ ending in O, La at 0.7 Å, La at 1.1 Å, O₃ at 1.8 Å (the cut goes through a plane of La₂, and leaves it partly filled, with La), which ranks 0.13 J/m² behind: valence offset +0.72 eV, conduction offset −1.91 eV, dipole +1.17 eV and work of separation 0.64 J/m², with a bare ionisation energy of 5.67 eV for La₃TaO₇ and Ag–O nearest across (its joined cell's furthest atom, of O, moved 0.58 Å)", "in the same DFT with La₃TaO₇ ending in O, La at 0.5 Å, La at 1.0 Å, O at 1.6 Å (the cut goes through a plane of O₃, and leaves it partly filled, with O), which ranks 0.23 J/m² behind: valence offset +0.45 eV, conduction offset −2.18 eV, dipole +1.25 eV and work of separation 0.68 J/m², with a bare ionisation energy of 5.32 eV for La₃TaO₇ and Ag–O nearest across (its joined cell's furthest atom, of Ag, moved 0.85 Å; less sure, for a field in a slab)"], "bonding": "shortest distance across 2.11 Å (Ag–O, the film's atom first); contacts within 1.17 times their covalent radii and 0.7 Å of both atoms' shortest: Ag–O 1.9 per nm² at 2.11 Å, S–La 7.7 per nm² at 3.13–3.47 Å, P–La 1.9 per nm² at 3.45 Å, Ag–La 1.9 per nm² at 3.57 Å", "structure": {"cell_A": [[6.735, 0.0, 0.0], [0.0, 7.749, 0.0], [0.0, 0.0, 57.6]], "symbols": "La La O O O O O O O La Ta Ta La O O O O O O O La La La La O O O O O O O La Ta Ta La O O O O O O O La La La La O O O O O O O La Ta Ta La O O O O O O O La La S S Ag Ag P S Ag S S Ag S P Ag Ag S S S S Ag Ag P S Ag S S Ag S P Ag Ag S S S S Ag Ag P S Ag S S Ag S P Ag Ag S S S S Ag Ag P S Ag S S Ag S P Ag Ag S S", "substrate_atoms": 66, "positions_from_the_learned_potential_A": [[0.93, 7.46, 6.56], [4.2, 2.22, 7.09], [6.37, 5.9, 6.85], [6.35, 1.55, 7.05], [2.89, 4.07, 7.43], [3.19, 0.12, 7.36], [2.5, 1.98, 9.1], [0.91, 4.2, 9.56], [1.02, 7.4, 8.98], [5.82, 5.72, 9.03], [2.96, 0.05, 9.36], [2.78, 3.96, 9.32], [6.72, 1.91, 9.44], [4.82, 3.41, 9.15], [4.86, 0.31, 9.63], [3.28, 5.85, 9.65], [2.89, 3.67, 11.33], [2.61, 0.25, 11.28], [6.1, 5.85, 11.43], [6.36, 1.94, 11.78], [1.69, 5.81, 11.97], [5.05, 0.0, 12.43], [5.05, 3.87, 12.43], [1.68, 1.94, 12.88], [3.74, 5.81, 13.08], [3.96, 1.94, 13.4], [0.8, 4.14, 13.61], [0.8, 7.48, 13.61], [0.15, 1.94, 15.14], [5.22, 4.14, 15.17], [5.22, 7.48, 15.17], [3.37, 5.81, 15.38], [0.42, 0.0, 15.55], [0.42, 3.87, 15.55], [4.22, 1.94, 15.72], [2.36, 3.61, 15.93], [2.36, 0.27, 15.93], [0.7, 5.81, 15.95], [0.05, 3.61, 17.49], [0.05, 0.27, 17.49], [3.62, 5.81, 17.7], [3.84, 1.94, 18.02], [5.9, 5.81, 18.21], [2.53, 0.0, 18.67], [2.53, 3.87, 18.67], [5.89, 1.94, 19.13], [1.18, 5.77, 19.35], [1.45, 1.98, 19.64], [4.99, 4.17, 19.82], [4.85, 7.51, 19.7], [4.33, 1.98, 21.34], [2.72, 4.16, 21.4], [2.67, 7.45, 21.23], [0.88, 5.84, 21.66], [4.65, 0.0, 21.68], [4.62, 3.88, 21.72], [1.75, 1.84, 22.01], [6.57, 3.57, 22.12], [6.55, 0.35, 21.76], [4.98, 5.86, 22.12], [4.38, 3.85, 23.69], [4.01, 0.24, 23.49], [1.34, 5.48, 23.99], [1.36, 2.1, 24.29], [3.48, 5.93, 24.29], [6.67, 3.69, 24.58], [1.71, 1.62, 51.03], [1.72, 6.0, 51.04], [6.16, 1.83, 50.19], [6.18, 5.75, 50.19], [2.37, 7.68, 50.05], [4.42, 7.67, 50.14], [2.2, 3.81, 49.68], [4.88, 3.8, 49.35], [1.59, 7.67, 48.11], [5.72, 7.67, 47.87], [1.02, 3.8, 47.39], [5.7, 3.8, 47.45], [2.56, 1.8, 46.77], [2.56, 5.8, 46.77], [5.03, 2.09, 46.5], [5.03, 5.51, 46.49], [1.66, 1.63, 44.35], [1.66, 5.96, 44.34], [5.93, 2.01, 44.08], [5.94, 5.59, 44.09], [2.34, 7.67, 43.39], [4.38, 7.67, 43.44], [2.28, 3.8, 43.03], [4.87, 3.8, 42.73], [1.5, 7.67, 41.51], [5.64, 7.67, 41.21], [1.02, 3.8, 40.8], [5.71, 3.8, 40.85], [2.57, 1.72, 40.15], [2.57, 5.89, 40.15], [5.03, 2.09, 39.9], [5.03, 5.51, 39.89], [1.66, 1.63, 37.74], [1.66, 5.96, 37.74], [5.93, 2.01, 37.48], [5.94, 5.59, 37.48], [2.34, 7.67, 36.79], [4.38, 7.67, 36.84], [2.28, 3.8, 36.42], [4.87, 3.8, 36.13], [1.5, 7.67, 34.91], [5.64, 7.67, 34.61], [1.02, 3.8, 34.19], [5.71, 3.8, 34.25], [2.57, 1.72, 33.55], [2.57, 5.89, 33.55], [5.03, 2.09, 33.29], [5.03, 5.51, 33.29], [1.66, 1.63, 31.14], [1.66, 5.96, 31.14], [5.94, 1.81, 30.91], [5.96, 5.65, 30.91], [2.34, 7.68, 30.15], [4.38, 7.61, 30.3], [2.27, 3.77, 29.91], [4.85, 3.74, 29.71], [1.7, 0.07, 28.2], [5.93, 7.73, 28.31], [0.91, 3.59, 27.64], [5.6, 3.72, 27.82], [3.06, 2.12, 25.49], [2.49, 5.53, 27.64], [5.02, 2.03, 26.78], [4.95, 5.5, 26.91]], "relaxed_positions_A": [[0.93, 7.46, 6.56], [4.2, 2.22, 7.09], [6.37, 5.9, 6.85], [6.35, 1.55, 7.05], [2.89, 4.07, 7.43], [3.19, 0.12, 7.36], [2.5, 1.98, 9.1], [0.91, 4.2, 9.56], [1.02, 7.4, 8.98], [5.82, 5.72, 9.03], [2.96, 0.05, 9.36], [2.78, 3.96, 9.32], [6.72, 1.91, 9.44], [4.82, 3.41, 9.15], [4.86, 0.31, 9.63], [3.28, 5.85, 9.65], [2.89, 3.67, 11.33], [2.61, 0.25, 11.28], [6.1, 5.85, 11.43], [6.36, 1.94, 11.78], [1.69, 5.81, 11.97], [5.05, 0.0, 12.43], [5.05, 3.87, 12.43], [1.68, 1.94, 12.88], [3.74, 5.81, 13.08], [3.96, 1.94, 13.4], [0.8, 4.14, 13.61], [0.8, 7.48, 13.61], [0.15, 1.94, 15.14], [5.22, 4.14, 15.17], [5.22, 7.48, 15.17], [3.37, 5.81, 15.38], [0.42, 0.0, 15.55], [0.42, 3.87, 15.55], [4.22, 1.94, 15.72], [2.36, 3.61, 15.93], [2.36, 0.27, 15.93], [0.7, 5.81, 15.95], [0.05, 3.61, 17.49], [0.05, 0.27, 17.49], [3.62, 5.81, 17.7], [3.84, 1.94, 18.02], [5.9, 5.81, 18.21], [2.53, 0.0, 18.67], [2.53, 3.87, 18.67], [5.89, 1.94, 19.13], [1.18, 5.77, 19.38], [1.45, 1.99, 19.66], [4.98, 4.17, 19.85], [4.83, 7.52, 19.74], [4.32, 1.98, 21.38], [2.72, 4.18, 21.51], [2.68, 7.43, 21.34], [0.87, 5.84, 21.67], [4.66, 0.01, 21.71], [4.62, 3.88, 21.74], [1.74, 1.84, 22.02], [6.57, 3.57, 22.15], [6.55, 0.35, 21.77], [4.99, 5.86, 22.16], [4.39, 3.84, 23.76], [4.07, 0.26, 23.57], [1.32, 5.49, 24.06], [1.35, 2.07, 24.31], [3.46, 5.94, 24.25], [6.68, 3.67, 24.59], [1.71, 1.6, 51.09], [1.72, 5.98, 51.1], [6.16, 1.81, 50.24], [6.17, 5.74, 50.25], [2.36, 7.67, 50.11], [4.42, 7.65, 50.2], [2.2, 3.8, 49.74], [4.88, 3.78, 49.41], [1.59, 7.66, 48.17], [5.72, 7.65, 47.92], [1.02, 3.78, 47.45], [5.7, 3.78, 47.51], [2.56, 1.78, 46.83], [2.56, 5.79, 46.83], [5.03, 2.07, 46.55], [5.03, 5.49, 46.55], [1.66, 1.62, 44.4], [1.66, 5.95, 44.4], [5.93, 1.99, 44.14], [5.93, 5.58, 44.14], [2.34, 7.66, 43.44], [4.38, 7.66, 43.5], [2.27, 3.78, 43.08], [4.86, 3.79, 42.79], [1.5, 7.66, 41.56], [5.64, 7.66, 41.27], [1.01, 3.79, 40.85], [5.71, 3.78, 40.91], [2.56, 1.7, 40.21], [2.57, 5.87, 40.21], [5.03, 2.07, 39.95], [5.03, 5.49, 39.95], [1.66, 1.62, 37.8], [1.66, 5.95, 37.8], [5.93, 1.99, 37.54], [5.93, 5.58, 37.54], [2.34, 7.66, 36.84], [4.38, 7.66, 36.9], [2.27, 3.78, 36.48], [4.86, 3.79, 36.18], [1.5, 7.66, 34.96], [5.64, 7.66, 34.67], [1.01, 3.79, 34.25], [5.71, 3.78, 34.3], [2.56, 1.7, 33.61], [2.57, 5.87, 33.61], [5.03, 2.07, 33.35], [5.03, 5.49, 33.35], [1.66, 1.62, 31.2], [1.66, 5.95, 31.2], [5.95, 1.8, 30.94], [5.97, 5.66, 30.94], [2.33, 7.67, 30.19], [4.38, 7.61, 30.34], [2.28, 3.74, 29.95], [4.85, 3.75, 29.78], [1.68, 0.04, 28.26], [5.89, 7.74, 28.27], [0.91, 3.56, 27.71], [5.59, 3.72, 27.87], [3.23, 2.1, 25.26], [2.5, 5.5, 27.66], [4.98, 2.04, 26.86], [4.95, 5.5, 26.97]], "largest_force_eV_per_A": 0.071}, "notes_on_the_results": {"warnings": ["La₃TaO₇'s bare levels, and so the dipole, are those of its partly filled plane, and may be far from a real surface's. So may the line-up, where the crystals hardly bond.", "The joined cell has rearranged, moving an atom of Ag in Ag₃PS₄ by 1.9 Å, and another search could end elsewhere.", "The crystals have begun to react or mix, and the values include that. These atoms have lost at least half of their shortest bonds to their own crystal, and are bonded to the other: 1 Ag of Ag₃PS₄ (from S to O)."]}, "run_times": ["structure search with the learned potential PET-MAD and D3 (130 atoms): 276 s on 16 vCPUs (Intel Xeon).", "r²SCAN+rVV10 potentials and edges of a bulk crystal in our DFT code, 2 runs (16 to 22 atoms): 7 to 18 s each on 16 vCPUs (AMD EPYC, Intel Xeon).", "HSE06 band edges of a bulk crystal in our DFT code (22 atoms): 7 s on 60 vCPUs (AMD EPYC).", "HSE06 band edges of a bulk crystal in our DFT code (16 atoms): 8 s on 16 vCPUs (AMD EPYC).", "r²SCAN+rVV10 relaxation of a slab in our DFT code, 8 runs (64 to 130 atoms): 55 to 2,986 s each on 16 vCPUs (AMD EPYC, Intel Xeon).", "r²SCAN+rVV10 single point of a slab in our DFT code, 7 runs (64 to 130 atoms): 51 to 641 s each on 16 vCPUs (AMD EPYC, Intel Xeon)."]}